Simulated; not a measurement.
{"material": "Fm-3m PtSn₂(110) on Pnma GdGaO₃(001)", "family": "metals on semiconductors and insulators", "design": {"substrate": "GdGaO3", "film": "PtSn2", "fit": 1}, "method": "One abrupt interface between two stoichiometric slabs in vacuum, at 0 K, with the film strained to the substrate. Indices are on the axes of each space group's standard setting. Each crystal was relaxed beforehand in r²SCAN+rVV10 in VASP. The learned potential PET-MAD ranked its faces and endings, and with D3 chose the arrangement, and but for magnetic metals and some other magnets set the film's thinning and inner displacements and each slab's far face, which DFT holds as they are. r²SCAN+rVV10 in our DFT code (PAW, 480 eV, dipole correction) relaxed up to 6 Å on each side of the interface, and the same atoms of each slab alone, for up to three pairs of endings. The values are those of the pair with the highest work of separation less the cost of its two cuts, which is the potential's less what the bare slabs gain in DFT. Band edges are those of the unstrained bulk crystals in HSE06, plus any spin–orbit shift from r²SCAN in VASP, lined up by the atoms' potentials in each slab's middle, and followed to the interface along any field there.", "check_against_measurements": {"summary": "The barriers were compared with published measurements on 249 pairs, whatever face was measured and with a pair's two barriers related by its measured gap, and were 0.45 eV off for electrons and 0.53 for holes (root mean square), with the largest misses on wide gaps. Their differences between two substrates under one metal beat predicting none, though for electrons only narrowly without the gaps of over 5 eV, but those between two metals on one substrate didn't: they were 0.44 eV off against 0.38, though 70% of those measured at 0.2 eV or more had the right sign. The works were compared with those of 62 pairs, mostly from liquid drops on ceramics or glass and then raised by 28% (the median by which the solid metals' calculated surface energies exceed their liquids' measured surface tensions), and were 0.76 J/m² too high on average, most of all on nitrides, SiC and diamond, and their differences were worse than predicting none (1.04 against 0.54 J/m²). The dipole is unchecked. Where two metals' barriers were calculated to differ by 0.65 eV or more, the measured difference was typically a third of that, so a ranking of metals is the calculation's, and may not hold in real contacts. The 25 electron barriers that were calculated at 0.6 eV or less, with 1.5 eV or more for holes, were 0.5 eV too low on average. About a fifth of the library was added after this comparison: most of its magnets, ordered alloys and semimetals, every crystal of over 24 atoms, and those with Pr, Nd or a noble gas. Eleven electron barriers with those metals, seven of them Cr's, were then 0.77 eV off, or 0.43 without Cr on BN, which was 2.2 eV too low. Three more were stopped unfinished.", "properties": {"electron barrier": {"bar": "missed, with an error in a change of substrate of 0.63 eV, against a bar of 0.40 and 1.31 for predicting no change", "least_change_taken_as_resolved": "0.65 eV"}, "hole barrier": {"bar": "missed, with an error in a change of substrate of 0.80 eV, against a bar of 0.40 and 1.71 for predicting no change", "least_change_taken_as_resolved": "0.8 eV"}}, "failed": {"a barrier's change between two metals on one substrate": "an error of 0.44 eV, against a bar of 0.40 and 0.38 for predicting no change", "work of separation": "an error in a change of 1.04 J/m², against a bar of 0.45 and 0.54 for predicting no change"}}, "known_limit": "Against measurements of liquid metals on crystals with a gap, this method's works of separation did worse than predicting no change. They are those of ideal, clean faces, and can be many times the measured ones, above all on diamond, SiC and nitrides. Where our DFT code holds a lanthanide's 4f shell in the core, it uses pslibrary's PAW files with an added f projector. That projector was set by agreement with VASP, so a repeat in VASP isn't wholly independent.", "warnings": ["The 4f electrons of Gd are held in the core, as for a trivalent atom, by pslibrary's PAW files with an added f projector that was set by agreement with VASP.", "Nothing tests how far the two crystals would react in time, or whether this interface could be grown. Other faces, endings or oxygen contents can give very different values."], "substrate": {"formula": "GdGaO3", "space_group": "Pnma", "lattice_lengths_A": [5.528, 7.578, 5.285], "face": "(001)", "cells_in_the_ending": 1, "outer_planes_before_relaxing": "O₂, O at 0.5 Å, Gd₂Ga₂ at 1.0 Å, O at 1.6 Å", "on_the_relaxed_bare_face": "each element's outermost atom lies at a depth of 0.0 Å for O, 0.8 Å for Gd and 0.9 Å for Ga", "hse06_gap_eV": 5.82, "r2scan_rvv10_gap_without_spin_orbit_coupling_eV": 4.77, "spin_orbit_coupling_included": true, "bare_ionisation_energy_eV": 7.56, "bare_electron_affinity_eV": 1.74}, "film": {"formula": "PtSn2", "space_group": "Fm-3m", "lattice_lengths_A": [6.455, 6.455, 6.455], "face": "(110)", "cells_in_the_ending": 1, "outer_planes_before_relaxing": "PtSn₂, PtSn₂ at 2.3 Å", "on_the_relaxed_bare_face": "each element's outermost atom lies at a depth of 0.0 Å for Sn and 0.3 Å for Pt", "note": "The lattice lengths are the unstrained crystal's, and the bare levels the strained film's.", "bare_work_function_eV": 4.37}, "fit": "3 cells of PtSn₂(110) on 2 of GdGaO₃(001), with [1-1-2] along [010], in 83.8 Å² and 194 atoms; the film is strained by −1.1% and −4.1% in the plane and +3.3% along its normal", "values": {"electron_barrier_eV": 2.06, "hole_barrier_eV": 3.77, "work_of_separation_J_per_m2": 0.78, "shortest_distance_across_A": 2.16, "interface_dipole_eV": 0.58}, "standard_errors": {}, "definitions": {"electron_barrier_eV": "The substrate's conduction edge less the Fermi level.", "hole_barrier_eV": "The Fermi level less the substrate's valence edge.", "work_of_separation_J_per_m2": "The energy to part the interface into two relaxed slabs, with the film still strained.", "shortest_distance_across_A": "The shortest distance between an atom of the substrate and one of the film.", "interface_dipole_eV": "How far joining raises the film's levels against the substrate's, from where a common vacuum level puts them."}, "search": ["the learned potential PET-MAD, with D3's dispersion, relaxed 32 placings, and has a work of separation of 0.91 J/m² for this one", "GdGaO₃ ends, before relaxing and in one cell of its face, in O₂, O at 0.5 Å, Gd₂Ga₂ at 1.0 Å, O at 1.6 Å", "PtSn₂ ends, before relaxing and in one cell of its face, in PtSn₂, PtSn₂ at 2.3 Å", "the potential has no spin, and was given Y in place of Gd"], "other_endings": [], "bonding": "shortest distance across 2.16 Å (Sn–O, the film's atom first); contacts within 1.17 times their covalent radii and 0.7 Å of both atoms' shortest: Sn–O 4.8 per nm² at 2.16–2.39 Å, Pt–Ga 1.2 per nm² at 2.94 Å, Pt–Gd 2.4 per nm² at 2.99–3.49 Å, Sn–Gd 2.4 per nm² at 3.38–3.43 Å", "structure": {"cell_A": [[0.0, 7.578, 0.0], [-11.057, 0.0, 0.0], [0.0, 0.0, 44.8]], "symbols": "O O O Gd Ga Ga Gd O O O O O O Gd Ga Ga Gd O O O O O O Gd Ga Ga Gd O O O O O O Gd Ga Ga Gd O O O O O O Gd Ga Ga Gd O O O O O O Gd Ga Ga Gd O O O O O O Gd Ga Ga Gd O O O O O O Gd Ga Ga Gd O O O O O O Gd Ga Ga Gd O O O O O O Gd Ga Ga Gd O O O O O O Gd Ga Ga Gd O O O O O O Gd Ga Ga Gd O O O O O O Gd Ga Ga Gd O O O O O O Gd Ga Ga Gd O O O Pt Sn Sn Pt Sn Sn Pt Sn Sn Pt Sn Sn Pt Sn Sn Pt Sn Sn Pt Sn Sn Pt Sn Sn Pt Sn Sn Pt Sn Sn Pt Sn Sn Pt Sn Sn Pt Sn Sn Pt Sn Sn Pt Sn Sn Pt Sn Sn Pt Sn Sn Pt Sn Sn", "substrate_atoms": 140, "positions_from_the_learned_potential_A": [[-3.7, 3.61, 6.6], [-3.7, 0.18, 6.6], [-5.41, 5.68, 7.02], [-2.6, 1.9, 7.37], [-5.36, 7.55, 7.51], [-5.36, 3.82, 7.5], [-3.1, 5.69, 7.41], [-0.31, 1.9, 7.69], [-1.63, 4.18, 8.45], [-1.62, 7.19, 8.45], [-4.45, 4.14, 9.16], [-4.45, 7.22, 9.16], [-2.99, 1.89, 9.52], [-0.37, 5.68, 9.94], [-2.75, 7.57, 10.06], [-2.75, 3.8, 10.06], [-5.18, 1.89, 10.17], [-2.55, 5.68, 10.62], [-1.12, 3.35, 11.12], [-1.12, 0.44, 11.12], [-3.87, 3.4, 11.65], [-3.87, 0.39, 11.65], [-5.36, 5.68, 12.17], [-2.42, 1.89, 12.61], [-5.53, 0.0, 12.7], [-5.53, 3.79, 12.7], [-3.11, 5.68, 12.79], [-0.17, 1.89, 13.23], [-1.66, 4.18, 13.75], [-1.66, 7.19, 13.75], [-4.42, 4.18, 14.3], [-4.42, 7.19, 14.3], [-2.93, 1.89, 14.82], [-0.35, 5.68, 15.26], [-2.76, 0.0, 15.34], [-2.76, 3.79, 15.34], [-5.18, 1.89, 15.43], [-2.6, 5.68, 15.87], [-1.11, 3.4, 16.39], [-1.11, 0.39, 16.39], [-3.87, 3.4, 16.94], [-3.87, 0.39, 16.94], [-5.36, 5.68, 17.46], [-2.42, 1.89, 17.9], [-5.53, 0.0, 17.99], [-5.53, 3.79, 17.99], [-3.11, 5.68, 18.08], [-0.17, 1.89, 18.51], [-1.66, 4.21, 19.05], [-1.67, 7.16, 19.04], [-4.39, 4.24, 19.58], [-4.41, 7.16, 19.6], [-3.0, 1.9, 20.1], [-0.36, 5.68, 20.46], [-2.79, 7.57, 20.64], [-2.8, 3.79, 20.63], [-5.19, 1.82, 20.72], [-2.52, 5.68, 21.24], [-1.13, 3.32, 21.61], [-1.11, 0.47, 21.57], [-3.89, 3.38, 22.35], [-3.86, 0.39, 22.31], [-5.28, 5.65, 22.77], [-2.39, 1.89, 23.17], [-5.64, 7.53, 23.32], [-5.71, 3.77, 23.09], [-3.09, 5.68, 23.37], [-0.04, 1.88, 23.83], [-1.7, 4.03, 24.15], [-1.7, 7.34, 24.07], [-9.22, 3.61, 6.6], [-9.23, 0.18, 6.6], [-10.94, 5.68, 7.02], [-8.13, 1.9, 7.37], [-10.89, 7.55, 7.51], [-10.89, 3.82, 7.5], [-8.63, 5.69, 7.41], [-5.84, 1.9, 7.69], [-7.15, 4.18, 8.45], [-7.15, 7.19, 8.45], [-9.98, 4.14, 9.16], [-9.98, 7.22, 9.16], [-8.52, 1.89, 9.52], [-5.9, 5.68, 9.94], [-8.28, 7.57, 10.06], [-8.28, 3.8, 10.06], [-10.71, 1.89, 10.17], [-8.08, 5.68, 10.62], [-6.65, 3.35, 11.12], [-6.65, 0.44, 11.12], [-9.4, 3.4, 11.65], [-9.4, 0.39, 11.65], [-10.89, 5.68, 12.17], [-7.94, 1.89, 12.61], [0.0, 0.0, 12.7], [0.0, 3.79, 12.7], [-8.64, 5.68, 12.79], [-5.69, 1.89, 13.23], [-7.19, 4.18, 13.75], [-7.19, 7.19, 13.75], [-9.95, 4.18, 14.3], [-9.95, 7.19, 14.3], [-8.46, 1.89, 14.82], [-5.88, 5.68, 15.26], [-8.29, 0.0, 15.34], [-8.29, 3.79, 15.34], [-10.71, 1.89, 15.43], [-8.13, 5.68, 15.87], [-6.63, 3.4, 16.39], [-6.63, 0.39, 16.39], [-9.4, 3.4, 16.94], [-9.4, 0.39, 16.94], [-10.89, 5.68, 17.46], [-7.94, 1.89, 17.9], [0.0, 0.0, 17.99], [0.0, 3.79, 17.99], [-8.64, 5.68, 18.08], [-5.69, 1.89, 18.51], [-7.23, 4.19, 18.96], [-7.21, 7.18, 19.0], [-9.98, 4.16, 19.62], [-9.97, 7.19, 19.61], [-8.48, 1.89, 20.08], [-5.89, 5.69, 20.5], [-8.26, 0.03, 20.65], [-8.26, 3.75, 20.59], [-10.67, 1.91, 20.66], [-8.13, 5.66, 21.09], [-6.53, 3.46, 21.41], [-6.53, 0.25, 21.54], [-9.43, 3.4, 22.28], [-9.43, 0.43, 22.26], [-10.79, 5.69, 22.77], [-8.22, 1.93, 23.61], [-0.08, 0.0, 23.1], [-0.11, 3.81, 23.16], [-8.55, 5.6, 23.21], [-5.86, 1.88, 23.71], [-7.31, 4.03, 23.99], [-7.43, 7.29, 24.02], [-4.74, 3.15, 37.94], [-1.97, 3.21, 38.2], [-3.83, 0.56, 38.2], [-4.75, 6.94, 35.69], [-5.69, 1.91, 35.78], [-3.81, 4.39, 35.78], [-4.75, 3.15, 33.42], [-1.98, 3.19, 33.42], [-3.83, 0.58, 33.42], [-4.75, 6.94, 31.06], [-5.67, 1.92, 31.06], [-3.83, 4.37, 31.06], [-4.7, 3.22, 28.81], [-1.97, 3.15, 28.66], [-3.88, 0.62, 28.61], [-4.7, 7.02, 26.18], [-5.67, 1.97, 25.96], [-3.97, 4.36, 26.37], [-8.43, 5.67, 37.94], [-5.65, 5.74, 38.2], [-7.52, 3.08, 38.2], [-8.43, 1.88, 35.69], [-9.37, 4.43, 35.78], [-7.49, 6.91, 35.78], [-8.43, 5.67, 33.42], [-5.67, 5.71, 33.42], [-7.51, 3.11, 33.42], [-8.43, 1.88, 31.06], [-9.36, 4.45, 31.06], [-7.51, 6.9, 31.06], [-8.46, 5.63, 28.8], [-5.68, 5.77, 28.62], [-7.44, 3.12, 28.73], [-8.4, 1.91, 26.57], [-9.28, 4.53, 26.31], [-7.45, 6.98, 26.18], [-1.06, 0.62, 37.94], [-9.34, 0.69, 38.2], [-0.15, 5.61, 38.2], [-1.06, 4.41, 35.69], [-2.0, 6.96, 35.78], [-0.12, 1.86, 35.78], [-1.06, 0.62, 33.42], [-9.36, 0.66, 33.42], [-0.14, 5.63, 33.42], [-1.06, 4.41, 31.06], [-1.98, 6.97, 31.06], [-0.14, 1.84, 31.06], [-1.09, 0.58, 28.81], [-9.38, 0.63, 28.73], [-0.14, 5.61, 28.65], [-1.11, 4.43, 26.43], [-1.94, 7.06, 26.27], [-0.02, 1.89, 26.16]], "relaxed_positions_A": [[-3.7, 3.61, 6.6], [-3.7, 0.18, 6.6], [-5.41, 5.68, 7.02], [-2.6, 1.9, 7.37], [-5.36, 7.55, 7.51], [-5.36, 3.82, 7.5], [-3.1, 5.69, 7.41], [-0.31, 1.9, 7.69], [-1.63, 4.18, 8.45], [-1.62, 7.19, 8.45], [-4.45, 4.14, 9.16], [-4.45, 7.22, 9.16], [-2.99, 1.89, 9.52], [-0.37, 5.68, 9.94], [-2.75, 7.57, 10.06], [-2.75, 3.8, 10.06], [-5.18, 1.89, 10.17], [-2.55, 5.68, 10.62], [-1.12, 3.35, 11.12], [-1.12, 0.44, 11.12], [-3.87, 3.4, 11.65], [-3.87, 0.39, 11.65], [-5.36, 5.68, 12.17], [-2.42, 1.89, 12.61], [-5.53, 0.0, 12.7], [-5.53, 3.79, 12.7], [-3.11, 5.68, 12.79], [-0.17, 1.89, 13.23], [-1.66, 4.18, 13.75], [-1.66, 7.19, 13.75], [-4.42, 4.18, 14.3], [-4.42, 7.19, 14.3], [-2.93, 1.89, 14.82], [-0.35, 5.68, 15.26], [-2.76, 0.0, 15.34], [-2.76, 3.79, 15.34], [-5.18, 1.89, 15.43], [-2.6, 5.68, 15.87], [-1.11, 3.4, 16.39], [-1.11, 0.39, 16.39], [-3.87, 3.4, 16.94], [-3.87, 0.39, 16.94], [-5.36, 5.68, 17.46], [-2.42, 1.89, 17.9], [-5.53, 0.0, 17.99], [-5.53, 3.79, 17.99], [-3.11, 5.68, 18.08], [-0.17, 1.89, 18.51], [-1.65, 4.19, 19.05], [-1.65, 7.18, 19.05], [-4.38, 4.21, 19.57], [-4.4, 7.18, 19.58], [-2.97, 1.89, 20.13], [-0.34, 5.68, 20.49], [-2.78, 7.58, 20.65], [-2.8, 3.78, 20.64], [-5.21, 1.81, 20.75], [-2.56, 5.68, 21.2], [-1.14, 3.36, 21.63], [-1.12, 0.43, 21.62], [-3.9, 3.4, 22.34], [-3.86, 0.37, 22.32], [-5.31, 5.65, 22.8], [-2.4, 1.91, 23.27], [-5.6, 7.52, 23.41], [-5.71, 3.78, 23.13], [-3.07, 5.68, 23.39], [-0.03, 1.9, 23.81], [-1.68, 4.04, 24.18], [-1.66, 7.34, 24.16], [-9.22, 3.61, 6.6], [-9.23, 0.18, 6.6], [-10.94, 5.68, 7.02], [-8.13, 1.9, 7.37], [-10.89, 7.55, 7.51], [-10.89, 3.82, 7.5], [-8.63, 5.69, 7.41], [-5.84, 1.9, 7.69], [-7.15, 4.18, 8.45], [-7.15, 7.19, 8.45], [-9.98, 4.14, 9.16], [-9.98, 7.22, 9.16], [-8.52, 1.89, 9.52], [-5.9, 5.68, 9.94], [-8.28, 7.57, 10.06], [-8.28, 3.8, 10.06], [-10.71, 1.89, 10.17], [-8.08, 5.68, 10.62], [-6.65, 3.35, 11.12], [-6.65, 0.44, 11.12], [-9.4, 3.4, 11.65], [-9.4, 0.39, 11.65], [-10.89, 5.68, 12.17], [-7.94, 1.89, 12.61], [0.0, 0.0, 12.7], [0.0, 3.79, 12.7], [-8.64, 5.68, 12.79], [-5.69, 1.89, 13.23], [-7.19, 4.18, 13.75], [-7.19, 7.19, 13.75], [-9.95, 4.18, 14.3], [-9.95, 7.19, 14.3], [-8.46, 1.89, 14.82], [-5.88, 5.68, 15.26], [-8.29, 0.0, 15.34], [-8.29, 3.79, 15.34], [-10.71, 1.89, 15.43], [-8.13, 5.68, 15.87], [-6.63, 3.4, 16.39], [-6.63, 0.39, 16.39], [-9.4, 3.4, 16.94], [-9.4, 0.39, 16.94], [-10.89, 5.68, 17.46], [-7.94, 1.89, 17.9], [0.0, 0.0, 17.99], [0.0, 3.79, 17.99], [-8.64, 5.68, 18.08], [-5.69, 1.89, 18.51], [-7.21, 4.17, 18.97], [-7.19, 7.2, 19.01], [-9.96, 4.14, 19.59], [-9.95, 7.21, 19.59], [-8.45, 1.89, 20.11], [-5.88, 5.69, 20.52], [-8.25, 0.03, 20.66], [-8.27, 3.75, 20.6], [-10.68, 1.9, 20.69], [-8.16, 5.66, 21.04], [-6.56, 3.49, 21.45], [-6.56, 0.22, 21.61], [-9.44, 3.42, 22.26], [-9.44, 0.39, 22.26], [-10.8, 5.7, 22.79], [-8.2, 1.93, 23.61], [-0.08, -0.0, 23.14], [-0.1, 3.82, 23.18], [-8.52, 5.62, 23.21], [-5.83, 1.89, 23.71], [-7.3, 4.02, 24.05], [-7.43, 7.32, 24.1], [-4.78, 3.12, 38.02], [-2.01, 3.19, 38.28], [-3.87, 0.53, 38.28], [-4.79, 6.91, 35.77], [-5.73, 1.88, 35.86], [-3.85, 4.36, 35.86], [-4.79, 3.12, 33.5], [-2.02, 3.16, 33.5], [-3.86, 0.56, 33.49], [-4.79, 6.91, 31.14], [-5.71, 1.9, 31.14], [-3.86, 4.35, 31.14], [-4.77, 3.21, 28.89], [-2.04, 3.13, 28.7], [-3.9, 0.59, 28.66], [-4.69, 7.06, 26.16], [-5.7, 1.99, 25.99], [-4.02, 4.35, 26.41], [-8.47, 5.65, 38.02], [-5.69, 5.71, 38.28], [-7.56, 3.06, 38.28], [-8.47, 1.86, 35.77], [-9.41, 4.41, 35.86], [-7.53, 6.89, 35.86], [-8.47, 5.65, 33.5], [-5.71, 5.69, 33.5], [-7.55, 3.08, 33.49], [-8.47, 1.86, 31.14], [-9.4, 4.42, 31.14], [-7.55, 6.87, 31.14], [-8.51, 5.62, 28.86], [-5.71, 5.78, 28.66], [-7.48, 3.1, 28.77], [-8.42, 1.89, 26.6], [-9.35, 4.56, 26.31], [-7.43, 6.96, 26.22], [-1.1, 0.6, 38.02], [-9.38, 0.66, 38.28], [-0.19, 5.59, 38.28], [-1.1, 4.39, 35.77], [-2.04, 6.94, 35.86], [-0.16, 1.84, 35.86], [-1.1, 0.6, 33.5], [-9.4, 0.63, 33.5], [-0.18, 5.61, 33.49], [-1.1, 4.38, 31.14], [-2.02, 6.95, 31.14], [-0.18, 1.82, 31.14], [-1.12, 0.56, 28.91], [-9.43, 0.65, 28.78], [-0.17, 5.58, 28.7], [-1.18, 4.41, 26.5], [-1.95, 7.08, 26.34], [-0.03, 1.87, 26.19]], "largest_force_eV_per_A": 0.042}, "run_times": ["structure search with the learned potential PET-MAD and D3 (194 atoms): 383 s on 16 vCPUs (Intel Xeon).", "r²SCAN+rVV10 potentials and edges of a bulk crystal in our DFT code (20 atoms): 6 s on 16 vCPUs (AMD EPYC).", "HSE06 band edges of a bulk crystal in our DFT code (20 atoms): 21 s on 60 vCPUs (AMD EPYC).", "r²SCAN+rVV10 relaxation of a slab in our DFT code, 3 runs (140 to 194 atoms): 295 to 3,648 s each on 16 vCPUs (AMD EPYC, Intel Xeon).", "r²SCAN+rVV10 single point of a slab in our DFT code (194 atoms): 922 s on 60 vCPUs (Intel Xeon).", "r²SCAN+rVV10 single point of a slab in our DFT code (140 atoms): 583 s on 16 vCPUs (AMD EPYC).", "r²SCAN+rVV10 relaxation of a slab in our DFT code (54 atoms): 80 s on 16 vCPUs (Intel Xeon).", "r²SCAN+rVV10 single point of a slab in our DFT code (54 atoms): 85 s on 16 vCPUs (AMD EPYC)."]}